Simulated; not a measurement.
{"material": "P-3m1 BaMg₂P₂(0001) on P6₃/mmc WS₂(0001)", "family": "junctions of semiconductors and insulators", "design": {"substrate": "WS2", "film": "BaMg2P2", "fit": 1}, "method": "One abrupt interface between two stoichiometric slabs in vacuum, at 0 K, with the film strained to the substrate. Each crystal was relaxed beforehand in r²SCAN+rVV10 in VASP. The learned potential PET-MAD ranked its faces and endings, and with D3 chose the arrangement, and but for a ferromagnet set the film's thinning and inner displacements and each slab's far face, which DFT holds as they are. r²SCAN+rVV10 in our DFT code (PAW, 480 eV, dipole correction) relaxed up to 6 Å on each side of the interface, and the same atoms of each slab alone, for up to three pairs of endings. The values are those of the pair with the highest work of separation less what its two cuts cost in the potential. Band edges are those of the unstrained bulk crystals in HSE06, plus any spin–orbit shift from r²SCAN in VASP, lined up by the atoms' potentials in each slab's middle, and followed to the interface along any field there.", "check_against_measurements": {"summary": "The valence offsets were compared with published measurements on 103 pairs, whatever face was measured, and the conduction offsets on 40, many of them derived from measured gaps. They were 0.91 and 0.93 eV off (root mean square). Half of the valence offsets were within 0.38 eV, but 19 missed by over 1 eV, and the worst by 3.9 eV. Sorted afterwards, those with a face that is said to be made neutral by a partly filled plane, or with a warning of a field, did no better than predicting no change, and those with a gap of over 6 eV were about 1.2 eV off. The work and the dipole are unchecked. About a fifth of the library was added after this comparison: most of its magnets, ordered alloys and semimetals, every crystal of over 24 atoms, and those with Pr, Nd or a noble gas.", "properties": {"valence offset": {"bar": "missed, with a mean error in a change of 0.92 eV, against a bar of 0.35 and 1.76 for predicting no change", "least_change_taken_as_resolved": "0.95 eV"}, "conduction offset": {"bar": "missed, with a mean error in a change of 0.70 eV, against a bar of 0.35 and 1.42 for predicting no change", "least_change_taken_as_resolved": "0.95 eV"}}}, "warnings": ["Nothing tests whether the two crystals would react, or whether this interface could be grown. Other faces, endings or oxygen contents can give very different values."], "substrate": {"formula": "WS2", "space_group": "P6_3/mmc", "lattice_lengths_A": [3.167, 3.167, 12.419], "face": "(0001)", "cells_in_the_ending": 1, "outer_planes_before_relaxing": "S, W at 1.6 Å", "hse06_gap_eV": 1.5, "spin_orbit_coupling_included": true, "bare_ionisation_energy_eV": 5.46, "bare_electron_affinity_eV": 3.95}, "film": {"formula": "BaMg2P2", "space_group": "P-3m1", "lattice_lengths_A": [4.35, 4.35, 7.578], "face": "(0001)", "cells_in_the_ending": 1, "outer_planes_before_relaxing": "Mg, P at 0.8 Å, Ba at 2.9 Å", "hse06_gap_eV": 1.76, "spin_orbit_coupling_included": true, "bare_ionisation_energy_eV": 4.03, "bare_electron_affinity_eV": 2.28}, "fit": "4 cells of BaMg₂P₂(0001) on 7 of WS₂(0001), with [1-210] along [5-4-10], in 60.8 Å² and 144 atoms; the film is strained by −3.7% and −3.7% in the plane and +2.0% along its normal", "values": {"valence_offset_eV": 0.96, "conduction_offset_eV": 1.21, "work_of_separation_J_per_m2": 0.43, "shortest_distance_across_A": 2.82, "interface_dipole_eV": -0.47, "alignment": "staggered (type II), with the lower conduction edge in WS₂ and the higher valence edge in BaMg₂P₂"}, "standard_errors": {}, "definitions": {"valence_offset_eV": "The film's valence edge less the substrate's.", "conduction_offset_eV": "The film's conduction edge less the substrate's.", "work_of_separation_J_per_m2": "The energy to part the interface into two relaxed slabs, with the film still strained.", "shortest_distance_across_A": "The shortest distance between an atom of the substrate and one of the film.", "interface_dipole_eV": "How far joining raises the film's levels against the substrate's, from where a common vacuum level puts them."}, "search": ["the learned potential PET-MAD, with D3's dispersion, relaxed 32 placings, and has a work of separation of 0.76 J/m² for this one", "WS₂ ends, before relaxing and in one cell of its face, in S, W at 1.6 Å", "BaMg₂P₂ ends, before relaxing and in one cell of its face, in Mg, P at 0.8 Å, Ba at 2.9 Å"], "other_endings": [], "bonding": "shortest distance across 2.82 Å (Mg–S, the film's atom first); contacts within 1.17 times their covalent radii and 0.7 Å of both atoms' shortest: Mg–S 4.9 per nm² at 2.82–2.86 Å", "structure": {"cell_A": [[-1.584, 8.229, 0.0], [-6.335, -5.486, 0.0], [0.0, 0.0, 60.48]], "symbols": "S W S S W S S W S S W S S W S S W S S W S S W S S W S S W S S W S S W S S W S S W S S W S S W S S W S S W S S W S S W S S W S S W S S W S S W S S W S S W S S W S S W S Mg P Ba P Mg Mg P Ba P Mg Mg P Ba P Mg Mg P Ba P Mg Mg P Ba P Mg Mg P Ba P Mg Mg P Ba P Mg Mg P Ba P Mg Mg P Ba P Mg Mg P Ba P Mg Mg P Ba P Mg Mg P Ba P Mg", "substrate_atoms": 84, "positions_from_the_learned_potential_A": [[-3.17, -1.83, 7.47], [-4.75, -0.92, 9.03], [-3.17, -1.83, 10.59], [-4.75, -0.91, 13.64], [-3.17, -1.83, 15.21], [-4.75, -0.91, 16.77], [-3.17, -1.83, 19.85], [-4.75, -0.91, 21.42], [-3.17, -1.83, 22.98], [-4.75, -0.9, 26.05], [-3.17, -1.83, 27.61], [-4.78, -0.93, 29.17], [-4.75, 0.91, 7.47], [-6.34, 1.83, 9.03], [-4.75, 0.91, 10.59], [-6.33, 1.83, 13.64], [-4.75, 0.91, 15.21], [-6.33, 1.83, 16.77], [-4.75, 0.91, 19.85], [-6.33, 1.83, 21.42], [-4.75, 0.91, 22.98], [-6.32, 1.83, 26.05], [-4.75, 0.92, 27.63], [-6.34, 1.86, 29.17], [-1.58, 0.91, 7.47], [-3.17, 1.83, 9.03], [-1.58, 0.91, 10.59], [-3.17, 1.83, 13.64], [-1.58, 0.91, 15.21], [-3.17, 1.83, 16.77], [-1.58, 0.91, 19.85], [-3.17, 1.83, 21.42], [-1.58, 0.91, 22.98], [-3.17, 1.82, 26.04], [-1.57, 0.91, 27.58], [-3.13, 1.82, 29.17], [-3.17, 3.66, 7.47], [-4.75, 4.57, 9.03], [-3.17, 3.66, 10.59], [-4.75, 4.57, 13.64], [-3.17, 3.66, 15.21], [-4.75, 4.57, 16.77], [-3.17, 3.66, 19.85], [-4.75, 4.57, 21.42], [-3.17, 3.66, 22.98], [-4.74, 4.58, 26.03], [-3.17, 3.66, 27.61], [-4.75, 4.58, 29.17], [-6.33, 3.66, 7.47], [-6.34, -3.66, 9.03], [-6.33, 3.66, 10.59], [-6.33, -3.66, 13.64], [-6.33, 3.66, 15.21], [-6.33, -3.66, 16.77], [-6.33, 3.66, 19.85], [-6.33, -3.66, 21.42], [-6.33, 3.66, 22.98], [-6.33, -3.65, 26.02], [-6.33, 3.67, 27.59], [-6.33, -3.65, 29.13], [-6.33, -1.83, 7.47], [-1.58, 4.57, 9.03], [-6.33, -1.83, 10.59], [-1.58, 4.57, 13.64], [-6.33, -1.83, 15.21], [-1.58, 4.57, 16.77], [-6.33, -1.83, 19.85], [-1.58, 4.57, 21.42], [-6.33, -1.83, 22.98], [-1.59, 4.58, 26.03], [-6.35, -1.83, 27.59], [-1.6, 4.57, 29.17], [-1.58, 6.4, 7.47], [-1.58, -0.92, 9.03], [-1.58, 6.4, 10.59], [-1.58, -0.91, 13.64], [-1.58, 6.4, 15.21], [-1.58, -0.91, 16.77], [-1.58, 6.4, 19.85], [-1.58, -0.91, 21.42], [-1.58, 6.4, 22.98], [-1.58, -0.92, 26.03], [-1.58, 6.4, 27.61], [-1.57, -0.92, 29.17], [-6.29, -3.71, 53.01], [-2.33, 1.32, 52.38], [-0.75, -0.51, 50.17], [-6.29, -3.71, 48.04], [-2.33, 1.32, 47.25], [-6.29, -3.71, 45.39], [-2.33, 1.32, 44.6], [-0.74, -0.51, 42.45], [-6.29, -3.71, 40.31], [-2.33, 1.32, 39.52], [-6.29, -3.71, 37.66], [-2.33, 1.32, 36.87], [-0.74, -0.51, 34.67], [-6.29, -3.71, 32.58], [-2.37, 1.35, 31.8], [-3.91, 3.15, 53.01], [-6.29, 2.69, 52.38], [-4.7, 0.87, 50.17], [-3.91, 3.15, 48.04], [-6.29, 2.69, 47.25], [-3.91, 3.15, 45.39], [-6.29, 2.69, 44.6], [-4.7, 0.86, 42.45], [-3.91, 3.15, 40.31], [-6.29, 2.69, 39.52], [-3.91, 3.15, 37.66], [-6.29, 2.69, 36.87], [-4.71, 0.86, 34.68], [-3.93, 3.16, 32.62], [-6.3, 2.65, 31.8], [-7.08, 0.4, 53.01], [-3.12, 5.43, 52.38], [-1.54, 3.61, 50.17], [-7.08, 0.41, 48.04], [-3.12, 5.44, 47.25], [-7.08, 0.41, 45.39], [-3.12, 5.44, 44.6], [-1.54, 3.61, 42.45], [-7.08, 0.41, 40.31], [-3.12, 5.44, 39.52], [-7.08, 0.41, 37.66], [-3.12, 5.44, 36.87], [-1.54, 3.6, 34.67], [-7.08, 0.39, 32.62], [-3.12, 5.43, 31.78], [-3.12, -0.97, 53.01], [-5.5, -1.42, 52.38], [-3.91, -3.25, 50.17], [-3.12, -0.96, 48.04], [-5.5, -1.42, 47.25], [-3.12, -0.96, 45.39], [-5.5, -1.42, 44.6], [-3.91, -3.25, 42.45], [-3.12, -0.96, 40.31], [-5.5, -1.42, 39.52], [-3.12, -0.96, 37.66], [-5.5, -1.42, 36.87], [-3.92, -3.24, 34.68], [-3.1, -0.96, 32.62], [-5.46, -1.4, 31.8]], "relaxed_positions_A": [[-3.17, -1.83, 7.47], [-4.75, -0.92, 9.03], [-3.17, -1.83, 10.59], [-4.75, -0.91, 13.64], [-3.17, -1.83, 15.21], [-4.75, -0.91, 16.77], [-3.17, -1.83, 19.85], [-4.75, -0.91, 21.42], [-3.17, -1.83, 22.98], [-4.75, -0.91, 26.06], [-3.16, -1.83, 27.62], [-4.76, -0.93, 29.19], [-4.75, 0.91, 7.47], [-6.34, 1.83, 9.03], [-4.75, 0.91, 10.59], [-6.33, 1.83, 13.64], [-4.75, 0.91, 15.21], [-6.33, 1.83, 16.77], [-4.75, 0.91, 19.85], [-6.33, 1.83, 21.42], [-4.75, 0.91, 22.98], [-6.33, 1.83, 26.06], [-4.75, 0.91, 27.64], [-6.34, 1.85, 29.19], [-1.58, 0.91, 7.47], [-3.17, 1.83, 9.03], [-1.58, 0.91, 10.59], [-3.17, 1.83, 13.64], [-1.58, 0.91, 15.21], [-3.17, 1.83, 16.77], [-1.58, 0.91, 19.85], [-3.17, 1.83, 21.42], [-1.58, 0.91, 22.98], [-3.17, 1.82, 26.06], [-1.57, 0.91, 27.6], [-3.14, 1.82, 29.19], [-3.17, 3.66, 7.47], [-4.75, 4.57, 9.03], [-3.17, 3.66, 10.59], [-4.75, 4.57, 13.64], [-3.17, 3.66, 15.21], [-4.75, 4.57, 16.77], [-3.17, 3.66, 19.85], [-4.75, 4.57, 21.42], [-3.17, 3.66, 22.98], [-4.74, 4.58, 26.05], [-3.17, 3.66, 27.62], [-4.75, 4.58, 29.19], [-6.33, 3.66, 7.47], [-6.34, -3.66, 9.03], [-6.33, 3.66, 10.59], [-6.33, -3.66, 13.64], [-6.33, 3.66, 15.21], [-6.33, -3.66, 16.77], [-6.33, 3.66, 19.85], [-6.33, -3.66, 21.42], [-6.33, 3.66, 22.98], [-6.33, -3.66, 26.03], [-6.34, 3.67, 27.6], [-6.33, -3.66, 29.16], [-6.33, -1.83, 7.47], [-1.58, 4.57, 9.03], [-6.33, -1.83, 10.59], [-1.58, 4.57, 13.64], [-6.33, -1.83, 15.21], [-1.58, 4.57, 16.77], [-6.33, -1.83, 19.85], [-1.58, 4.57, 21.42], [-6.33, -1.83, 22.98], [-1.59, 4.57, 26.05], [-6.34, -1.84, 27.6], [-1.59, 4.57, 29.19], [-1.58, 6.4, 7.47], [-1.58, -0.92, 9.03], [-1.58, 6.4, 10.59], [-1.58, -0.91, 13.64], [-1.58, 6.4, 15.21], [-1.58, -0.91, 16.77], [-1.58, 6.4, 19.85], [-1.58, -0.91, 21.42], [-1.58, 6.4, 22.98], [-1.58, -0.92, 26.05], [-1.58, 6.4, 27.62], [-1.58, -0.92, 29.19], [-6.29, -3.71, 53.06], [-2.33, 1.32, 52.44], [-0.75, -0.51, 50.22], [-6.29, -3.71, 48.09], [-2.33, 1.32, 47.3], [-6.29, -3.71, 45.44], [-2.33, 1.32, 44.66], [-0.75, -0.51, 42.51], [-6.29, -3.71, 40.36], [-2.33, 1.32, 39.57], [-6.29, -3.71, 37.71], [-2.33, 1.32, 36.93], [-0.74, -0.51, 34.77], [-6.29, -3.7, 32.55], [-2.36, 1.34, 31.89], [-3.92, 3.15, 53.06], [-6.29, 2.69, 52.44], [-4.71, 0.86, 50.22], [-3.92, 3.15, 48.09], [-6.29, 2.69, 47.3], [-3.92, 3.15, 45.44], [-6.29, 2.69, 44.66], [-4.71, 0.86, 42.51], [-3.92, 3.15, 40.36], [-6.29, 2.69, 39.57], [-3.92, 3.15, 37.71], [-6.29, 2.69, 36.93], [-4.71, 0.86, 34.77], [-3.93, 3.16, 32.62], [-6.29, 2.66, 31.89], [-7.09, 0.4, 53.06], [-3.12, 5.43, 52.44], [-1.54, 3.61, 50.22], [-7.08, 0.41, 48.09], [-3.12, 5.43, 47.3], [-7.08, 0.41, 45.44], [-3.13, 5.43, 44.66], [-1.54, 3.61, 42.51], [-7.08, 0.41, 40.36], [-3.12, 5.43, 39.57], [-7.08, 0.41, 37.71], [-3.13, 5.43, 36.93], [-1.54, 3.6, 34.77], [-7.08, 0.4, 32.62], [-3.12, 5.44, 31.91], [-3.13, -0.97, 53.06], [-5.5, -1.43, 52.44], [-3.92, -3.25, 50.22], [-3.12, -0.97, 48.09], [-5.5, -1.42, 47.3], [-3.13, -0.97, 45.44], [-5.5, -1.42, 44.66], [-3.92, -3.25, 42.51], [-3.12, -0.97, 40.36], [-5.5, -1.42, 39.57], [-3.13, -0.97, 37.71], [-5.5, -1.42, 36.93], [-3.92, -3.24, 34.77], [-3.11, -0.95, 32.62], [-5.47, -1.4, 31.89]], "largest_force_eV_per_A": 0.012}, "run_times": ["structure search with the learned potential PET-MAD and D3 (144 atoms): 197 s on 16 vCPUs (AMD EPYC).", "r²SCAN+rVV10 potentials and edges of a bulk crystal in our DFT code, 2 runs (5 to 6 atoms): 4 to 7 s each on 16 vCPUs (AMD EPYC).", "HSE06 band edges of a bulk crystal in our DFT code, 2 runs (5 to 6 atoms): 8 to 10 s each on 16 vCPUs (AMD EPYC).", "r²SCAN+rVV10 relaxation of a slab in our DFT code, 3 runs (60 to 144 atoms): 23 to 297 s each on 16 vCPUs (AMD EPYC).", "r²SCAN+rVV10 single point of a slab in our DFT code, 3 runs (60 to 144 atoms): 44 to 348 s each on 16 vCPUs (AMD EPYC)."]}